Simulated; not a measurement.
{"series": "Adsorption of AcOH on hydroxylated Al₂O₃, beyond DFT", "what_changes": "its form and face", "about": "These values are gathered from the members' own records, and the series may have further members that aren't given here. A pair of members is compared in the methods that have both. The methods disagree on it if two put it in opposite orders, each by more than any stated margin, and it's otherwise too close to tell if one is within that margin. Signs are counted likewise. A percentage is null where the mean size is within the margin. Agreement between methods doesn't show that they're right.", "quantities": [{"quantity": "adsorption energy, in eV", "methods_and_checks": ["Plane-wave PAW DFT, with one adsorbate in a periodic slab's cell. A learned potential proposed the poses, r²SCAN+rVV10 relaxed the best, and the other functionals took its lowest structure, which they relaxed again on metals and left as it was elsewhere, so another form may be lower in them. Each value is for the lowest structure found in which the adsorbate stays whole, counted from the clean slab and the free adsorbate, and is negative for binding. A member that reacted in every start, or in effect in its lowest structure, is missing. Reactions weren't searched for and no barrier was calculated, so a member with no remark on a lower product may be only metastable too. Members can also differ in their cell, as each one's coverage shows, and unlike surfaces in their slab's thickness and in how fully they're ended. The methods beyond DFT are single points on r²SCAN+rVV10's structures. The RPA takes the whole slab and PBEsol's orbitals, and rSE adds renormalised single excitations. A CCSD(T)-corrected value is RPA+rSE's on the slab, or failing that r²SCAN+rVV10's, plus CCSD(T)'s difference from it on a capped cluster."], "members": [{"member": "hydroxylated α-Al₂O₃(0001), with 15.3 bridging OH per nm²", "note": "0.7 per nm²; hydrogen-bonded; in r²SCAN+rVV10 its class is unchecked against measurements; in RPA+rSE its class is unchecked against measurements", "RPA+rSE": -0.93, "RPA": -0.8, "r²SCAN+rVV10": -1.03, "rev-vdW-DF2": -0.97, "RPBE-D3": -0.93, "HSE06-D3": -1.02, "ωB97M-V": -0.95}, {"member": "amorphous Al₂O₃ with 7.2 OH per nm²", "note": "0.9 per nm²; O bonded to the surface's Al at 1.90 Å, hydrogen-bonded; counted from a metastable form of the clean slab; in r²SCAN+rVV10 its class is unchecked against measurements; in RPA+rSE its class is unchecked against measurements", "RPA+rSE": -1.33, "RPA": -1.13, "r²SCAN+rVV10": -1.43, "rev-vdW-DF2": -1.28, "RPBE-D3": -1.12, "HSE06-D3": -1.33, "ωB97M-V": -1.34}], "agreement": {"margin": 0.05, "all methods": {"on_each_member's_sign": {"agree": 2, "disagree": 0}, "on_each_pair's_order": {"agree": 1, "disagree": 0}}, "RPA against RPA+rSE": {"on_each_member's_sign": {"agree": 2, "disagree": 0}, "on_each_pair's_order": {"agree": 1, "disagree": 0}, "mean_difference": 0.165, "mean_absolute_difference_as_percent_of_the_mean_size": 14.6, "mean_absolute_difference_in_changes_between_members_as_percent_of_their_mean_size": 17.5}, "r²SCAN+rVV10 against RPA+rSE": {"on_each_member's_sign": {"agree": 2, "disagree": 0}, "on_each_pair's_order": {"agree": 1, "disagree": 0}, "mean_difference": -0.1, "mean_absolute_difference_as_percent_of_the_mean_size": 8.8, "mean_absolute_difference_in_changes_between_members_as_percent_of_their_mean_size": 0.0}, "rev-vdW-DF2 against RPA+rSE": {"on_each_member's_sign": {"agree": 2, "disagree": 0}, "on_each_pair's_order": {"agree": 1, "disagree": 0}, "mean_difference": 0.005, "mean_absolute_difference_as_percent_of_the_mean_size": 4.0, "mean_absolute_difference_in_changes_between_members_as_percent_of_their_mean_size": 22.5}, "RPBE-D3 against RPA+rSE": {"on_each_member's_sign": {"agree": 2, "disagree": 0}, "on_each_pair's_order": {"agree": 1, "disagree": 0}, "mean_difference": 0.105, "mean_absolute_difference_as_percent_of_the_mean_size": 9.3, "mean_absolute_difference_in_changes_between_members_as_percent_of_their_mean_size": 52.5}, "HSE06-D3 against RPA+rSE": {"on_each_member's_sign": {"agree": 2, "disagree": 0}, "on_each_pair's_order": {"agree": 1, "disagree": 0}, "mean_difference": -0.045, "mean_absolute_difference_as_percent_of_the_mean_size": 4.0, "mean_absolute_difference_in_changes_between_members_as_percent_of_their_mean_size": 22.5}, "ωB97M-V against RPA+rSE": {"on_each_member's_sign": {"agree": 2, "disagree": 0}, "on_each_pair's_order": {"agree": 1, "disagree": 0}, "mean_difference": -0.015, "mean_absolute_difference_as_percent_of_the_mean_size": 1.3, "mean_absolute_difference_in_changes_between_members_as_percent_of_their_mean_size": 2.5}}}]}